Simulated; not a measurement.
{"material": "Im-3m Nb(110) on P-4m2 Ga₂AsP(100) [zincblende (110)]", "family": "metals on semiconductors and insulators", "design": {"substrate": "Ga2AsP", "film": "Nb", "fit": 1}, "method": "One abrupt interface between two stoichiometric slabs in vacuum, at 0 K, with the film strained to the substrate. Indices are on the axes of each space group's standard setting. Each crystal was relaxed beforehand in r²SCAN+rVV10 in VASP. The learned potential PET-MAD ranked its faces and endings, and with D3 chose the arrangement, and but for magnetic metals and some other magnets set the film's thinning and inner displacements and each slab's far face, which DFT holds as they are. r²SCAN+rVV10 in our DFT code (PAW, 480 eV, dipole correction) relaxed up to 6 Å on each side of the interface, and the same atoms of each slab alone, for up to three pairs of endings. The values are those of the pair with the highest work of separation less the cost of its two cuts, which is the potential's less what the bare slabs gain in DFT. Band edges are those of the unstrained bulk crystals in HSE06, plus any spin–orbit shift from r²SCAN in VASP, lined up by the atoms' potentials in each slab's middle, and followed to the interface along any field there.", "check_against_measurements": {"summary": "The barriers were compared with published measurements on 249 pairs, whatever face was measured and with a pair's two barriers related by its measured gap, and were 0.45 eV off for electrons and 0.53 for holes (root mean square), with the largest misses on wide gaps. Their differences between two substrates under one metal beat predicting none, though for electrons only narrowly without the gaps of over 5 eV, but those between two metals on one substrate didn't: they were 0.44 eV off against 0.38, though 70% of those measured at 0.2 eV or more had the right sign. The works were compared with those of 62 pairs, mostly from liquid drops on ceramics or glass and then raised by 28% (the median by which the solid metals' calculated surface energies exceed their liquids' measured surface tensions), and were 0.76 J/m² too high on average, most of all on nitrides, SiC and diamond, and their differences were worse than predicting none (1.04 against 0.54 J/m²). The dipole is unchecked. Where two metals' barriers were calculated to differ by 0.65 eV or more, the measured difference was typically a third of that, so a ranking of metals is the calculation's, and may not hold in real contacts. The 25 electron barriers that were calculated at 0.6 eV or less, with 1.5 eV or more for holes, were 0.5 eV too low on average. About a fifth of the library was added after this comparison: most of its magnets, ordered alloys and semimetals, every crystal of over 24 atoms, and those with Pr, Nd or a noble gas. Eleven electron barriers with those metals, seven of them Cr's, were then 0.77 eV off, or 0.43 without Cr on BN, which was 2.2 eV too low. Three more were stopped unfinished.", "properties": {"electron barrier": {"bar": "missed, with an error in a change of substrate of 0.63 eV, against a bar of 0.40 and 1.31 for predicting no change", "least_change_taken_as_resolved": "0.65 eV"}, "hole barrier": {"bar": "missed, with an error in a change of substrate of 0.80 eV, against a bar of 0.40 and 1.71 for predicting no change", "least_change_taken_as_resolved": "0.8 eV"}}, "failed": {"a barrier's change between two metals on one substrate": "an error of 0.44 eV, against a bar of 0.40 and 0.38 for predicting no change", "work of separation": "an error in a change of 1.04 J/m², against a bar of 0.45 and 0.54 for predicting no change"}}, "known_limit": "Against measurements of liquid metals on crystals with a gap, this method's works of separation did worse than predicting no change. They are those of ideal, clean faces, and can be many times the measured ones, above all on diamond, SiC and nitrides.", "warnings": ["Under this face, Ga₂AsP's ordered cell has planes with unlike shares of As and P, where a random alloy's are alike. So its bare levels and the values belong to this ordering and ending, and needn't be the alloy's.", "Ga₂AsP is a small ordered cell, which stands for a crystal whose mixed atoms are usually disordered. Its gap and band edges may differ from a random one's by a few tenths of an eV.", "Nothing tests how far the two crystals would react in time, or whether this interface could be grown. Other faces, endings or oxygen contents can give very different values."], "substrate": {"formula": "Ga2AsP", "space_group": "P-4m2", "lattice_lengths_A": [3.912, 3.912, 5.561], "face": "(100)", "cells_in_the_ending": 1, "outer_planes_before_relaxing": "GaP, GaAs at 2.0 Å", "on_the_relaxed_bare_face": "each element's outermost atom lies at a depth of 0.0 Å for P, 0.5 Å for Ga and 2.1 Å for As", "hse06_gap_eV": 1.76, "r2scan_rvv10_gap_without_spin_orbit_coupling_eV": 1.45, "spin_orbit_coupling_included": true, "bare_ionisation_energy_eV": 5.4, "bare_electron_affinity_eV": 3.64}, "film": {"formula": "Nb", "space_group": "Im-3m", "lattice_lengths_A": [3.294, 3.294, 3.294], "face": "(110)", "cells_in_the_ending": 1, "outer_planes_before_relaxing": "Nb, Nb at 2.3 Å", "note": "The lattice lengths are the unstrained crystal's, and the bare levels the strained film's.", "bare_work_function_eV": 4.79}, "fit": "6 cells of Nb(110) on 2 of Ga₂AsP(100), with [1-1-1] along [001], in 43.5 Å² and 78 atoms; the film is strained by −2.5% and −3.0% in the plane and +4.7% along its normal", "values": {"electron_barrier_eV": 0.84, "hole_barrier_eV": 0.92, "work_of_separation_J_per_m2": 2.72, "shortest_distance_across_A": 2.52, "interface_dipole_eV": 0.31}, "standard_errors": {}, "definitions": {"electron_barrier_eV": "The substrate's conduction edge less the Fermi level.", "hole_barrier_eV": "The Fermi level less the substrate's valence edge.", "work_of_separation_J_per_m2": "The energy to part the interface into two relaxed slabs, with the film still strained.", "shortest_distance_across_A": "The shortest distance between an atom of the substrate and one of the film.", "interface_dipole_eV": "How far joining raises the film's levels against the substrate's, from where a common vacuum level puts them."}, "search": ["the learned potential PET-MAD, with D3's dispersion, relaxed 32 placings of 2 pairs of endings, and has a work of separation of 2.64 J/m² for this one", "Ga₂AsP ends, before relaxing and in one cell of its face, in GaP, GaAs at 2.0 Å", "Ga₂AsP's indices are on its ordered cell's axes, and its (100) is the (110) face of its parent zincblende"], "other_endings": ["in the same DFT with Ga₂AsP ending in GaAs, GaP at 2.0 Å, which ranks 0.15 J/m² behind: electron barrier 0.81 eV, hole barrier 0.95 eV, dipole +0.36 eV and work of separation 2.57 J/m², with a bare ionisation energy of 5.38 eV for Ga₂AsP and Nb–As nearest across (its joined cell's furthest atom, of As, moved 0.40 Å)"], "bonding": "shortest distance across 2.52 Å (Nb–P, the film's atom first); contacts within 1.17 times their covalent radii and 0.7 Å of both atoms' shortest: Nb–P 13.8 per nm² at 2.52–2.88 Å, Nb–Ga 13.8 per nm² at 2.65–3.15 Å", "structure": {"cell_A": [[0.0, 5.561, 0.0], [-7.824, 0.0, 0.0], [0.0, 0.0, 48.0]], "symbols": "Ga As Ga P Ga As Ga P Ga As Ga P Ga As Ga P Ga As Ga P Ga As Ga P Ga As Ga P Ga As Ga P Ga As Ga P Ga As Ga P Ga As Ga P Ga As Ga P Nb Nb Nb Nb Nb Nb Nb Nb Nb Nb Nb Nb Nb Nb Nb Nb Nb Nb Nb Nb Nb Nb Nb Nb Nb Nb Nb Nb Nb Nb", "substrate_atoms": 48, "positions_from_the_learned_potential_A": [[-1.96, 4.55, 7.91], [-3.91, 0.17, 7.17], [-3.91, 1.43, 9.29], [-1.95, 2.78, 9.44], [-1.95, 4.15, 11.39], [-3.91, 0.04, 11.33], [-3.91, 1.44, 13.32], [-1.96, 2.78, 13.32], [-1.96, 4.12, 15.28], [-3.91, 0.0, 15.28], [-3.91, 1.44, 17.23], [-1.96, 2.78, 17.23], [-1.96, 4.12, 19.19], [-3.91, 0.0, 19.19], [-3.91, 1.44, 21.14], [-1.96, 2.78, 21.14], [-1.96, 4.12, 23.1], [-3.91, 0.0, 23.1], [-3.9, 1.46, 25.02], [-1.95, 2.79, 25.06], [-1.97, 4.09, 27.05], [-3.91, 5.56, 26.94], [-4.0, 1.23, 28.98], [-1.87, 2.8, 29.07], [-5.87, 4.55, 7.91], [-7.82, 0.17, 7.17], [-7.82, 1.43, 9.29], [-5.86, 2.78, 9.44], [-5.86, 4.15, 11.39], [-7.82, 0.04, 11.33], [0.0, 1.44, 13.32], [-5.87, 2.78, 13.32], [-5.87, 4.12, 15.28], [0.0, 0.0, 15.28], [0.0, 1.44, 17.23], [-5.87, 2.78, 17.23], [-5.87, 4.12, 19.19], [0.0, 0.0, 19.19], [0.0, 1.44, 21.14], [-5.87, 2.78, 21.14], [-5.87, 4.12, 23.1], [0.0, 0.0, 23.1], [-0.01, 1.44, 25.04], [-5.88, 2.76, 25.06], [-5.86, 4.13, 26.98], [-0.0, 5.55, 27.0], [-7.79, 1.24, 29.05], [-5.86, 3.21, 29.16], [-2.5, 1.17, 40.83], [-3.8, 0.25, 38.51], [-2.49, 1.17, 36.08], [-3.81, 0.25, 33.61], [-2.48, 1.23, 31.19], [-5.1, 2.1, 40.83], [-6.41, 1.18, 38.51], [-5.1, 2.1, 36.08], [-6.4, 1.17, 33.68], [-5.1, 2.07, 31.26], [-7.71, 3.03, 40.83], [-1.19, 2.1, 38.51], [-7.71, 3.03, 36.08], [-1.2, 2.11, 33.63], [-7.73, 3.02, 31.06], [-2.5, 3.95, 40.83], [-3.8, 3.03, 38.51], [-2.49, 3.95, 36.08], [-3.79, 3.04, 33.64], [-2.5, 4.02, 31.19], [-5.1, 4.88, 40.83], [-6.41, 3.96, 38.51], [-5.1, 4.88, 36.08], [-6.39, 3.94, 33.62], [-5.12, 4.86, 31.09], [-7.71, 0.24, 40.83], [-1.19, 4.88, 38.51], [-7.71, 0.25, 36.08], [-1.22, 4.88, 33.67], [-7.7, 0.18, 31.5]], "relaxed_positions_A": [[-1.96, 4.55, 7.91], [-3.91, 0.17, 7.17], [-3.91, 1.43, 9.29], [-1.95, 2.78, 9.44], [-1.95, 4.15, 11.39], [-3.91, 0.04, 11.33], [-3.91, 1.44, 13.32], [-1.96, 2.78, 13.32], [-1.96, 4.12, 15.28], [-3.91, 0.0, 15.28], [-3.91, 1.44, 17.23], [-1.96, 2.78, 17.23], [-1.96, 4.12, 19.19], [-3.91, 0.0, 19.19], [-3.91, 1.44, 21.14], [-1.96, 2.78, 21.14], [-1.96, 4.12, 23.1], [-3.91, 0.0, 23.1], [-3.92, 1.46, 25.03], [-1.96, 2.79, 25.06], [-1.98, 4.09, 27.05], [-3.93, 5.56, 26.95], [-3.98, 1.19, 29.02], [-1.93, 2.82, 29.07], [-5.87, 4.55, 7.91], [-7.82, 0.17, 7.17], [-7.82, 1.43, 9.29], [-5.86, 2.78, 9.44], [-5.86, 4.15, 11.39], [-7.82, 0.04, 11.33], [0.0, 1.44, 13.32], [-5.87, 2.78, 13.32], [-5.87, 4.12, 15.28], [0.0, 0.0, 15.28], [0.0, 1.44, 17.23], [-5.87, 2.78, 17.23], [-5.87, 4.12, 19.19], [0.0, 0.0, 19.19], [0.0, 1.44, 21.14], [-5.87, 2.78, 21.14], [-5.87, 4.12, 23.1], [0.0, 0.0, 23.1], [-0.02, 1.44, 25.05], [-5.89, 2.77, 25.07], [-5.88, 4.12, 27.03], [-0.02, 5.55, 27.0], [-7.94, 1.21, 29.05], [-5.85, 3.23, 29.22], [-2.51, 1.15, 40.83], [-3.81, 0.22, 38.52], [-2.51, 1.15, 36.08], [-3.79, 0.25, 33.63], [-2.4, 1.2, 31.21], [-5.12, 2.07, 40.83], [-6.42, 1.15, 38.52], [-5.11, 2.07, 36.08], [-6.37, 1.15, 33.69], [-5.02, 2.08, 31.31], [-7.72, 3.0, 40.83], [-1.2, 2.08, 38.52], [-7.72, 3.0, 36.08], [-1.17, 2.11, 33.62], [-7.67, 3.02, 31.06], [-2.51, 3.93, 40.83], [-3.81, 3.0, 38.52], [-2.51, 3.93, 36.08], [-3.79, 3.04, 33.66], [-2.45, 4.03, 31.23], [-5.12, 4.85, 40.83], [-6.42, 3.93, 38.52], [-5.11, 4.86, 36.08], [-6.38, 3.91, 33.64], [-5.05, 4.86, 31.12], [-7.72, 0.22, 40.83], [-1.2, 4.86, 38.52], [-7.72, 0.22, 36.08], [-1.21, 4.88, 33.67], [-7.62, 0.2, 31.47]], "largest_force_eV_per_A": 0.059}, "run_times": ["structure search with the learned potential PET-MAD and D3 (78 atoms): 143 s on 16 vCPUs (AMD EPYC).", "r²SCAN+rVV10 potentials and edges of a bulk crystal in our DFT code (4 atoms): 7 s on 16 vCPUs (Intel Xeon).", "HSE06 band edges of a bulk crystal in our DFT code (4 atoms): 6 s on 16 vCPUs (AMD EPYC).", "r²SCAN+rVV10 relaxation of a slab in our DFT code, 5 runs (30 to 78 atoms): 36 to 212 s each on 16 vCPUs (AMD EPYC).", "r²SCAN+rVV10 single point of a slab in our DFT code, 5 runs (30 to 78 atoms): 22 to 184 s each on 16 vCPUs (AMD EPYC)."]}